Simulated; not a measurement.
{"material": "C2/m TaTe₂(20-1) on P-6m2 InSe(0001)", "family": "metals on semiconductors and insulators", "design": {"substrate": "InSe P-6m2", "film": "TaTe2", "fit": 1}, "method": "One abrupt interface between two stoichiometric slabs in vacuum, at 0 K, with the film strained to the substrate. Indices are on the axes of each space group's standard setting. Each crystal was relaxed beforehand in r²SCAN+rVV10 in VASP. The learned potential PET-MAD ranked its faces and endings, and with D3 chose the arrangement, and but for magnetic metals and some other magnets set the film's thinning and inner displacements and each slab's far face, which DFT holds as they are. r²SCAN+rVV10 in our DFT code (PAW, 480 eV, dipole correction) relaxed up to 6 Å on each side of the interface, and the same atoms of each slab alone, for up to three pairs of endings. The values are those of the pair with the highest work of separation less the cost of its two cuts, which is the potential's less what the bare slabs gain in DFT. Band edges are those of the unstrained bulk crystals in HSE06, plus any spin–orbit shift from r²SCAN in VASP, lined up by the atoms' potentials in each slab's middle, and followed to the interface along any field there.", "check_against_measurements": {"summary": "The barriers were compared with published measurements on 249 pairs, whatever face was measured and with a pair's two barriers related by its measured gap, and were 0.45 eV off for electrons and 0.53 for holes (root mean square), with the largest misses on wide gaps. Their differences between two substrates under one metal beat predicting none, though for electrons only narrowly without the gaps of over 5 eV, but those between two metals on one substrate didn't: they were 0.44 eV off against 0.38, though 70% of those measured at 0.2 eV or more had the right sign. The works were compared with those of 62 pairs, mostly from liquid drops on ceramics or glass and then raised by 28% (the median by which the solid metals' calculated surface energies exceed their liquids' measured surface tensions), and were 0.76 J/m² too high on average, most of all on nitrides, SiC and diamond, and their differences were worse than predicting none (1.04 against 0.54 J/m²). The dipole is unchecked. Where two metals' barriers were calculated to differ by 0.65 eV or more, the measured difference was typically a third of that, so a ranking of metals is the calculation's, and may not hold in real contacts. The 25 electron barriers that were calculated at 0.6 eV or less, with 1.5 eV or more for holes, were 0.5 eV too low on average. About a fifth of the library was added after this comparison: most of its magnets, ordered alloys and semimetals, every crystal of over 24 atoms, and those with Pr, Nd or a noble gas. Eleven electron barriers with those metals, seven of them Cr's, were then 0.77 eV off, or 0.43 without Cr on BN, which was 2.2 eV too low. Three more were stopped unfinished.", "properties": {"electron barrier": {"bar": "missed, with an error in a change of substrate of 0.63 eV, against a bar of 0.40 and 1.31 for predicting no change", "least_change_taken_as_resolved": "0.65 eV"}, "hole barrier": {"bar": "missed, with an error in a change of substrate of 0.80 eV, against a bar of 0.40 and 1.71 for predicting no change", "least_change_taken_as_resolved": "0.8 eV"}}, "failed": {"a barrier's change between two metals on one substrate": "an error of 0.44 eV, against a bar of 0.40 and 0.38 for predicting no change", "work of separation": "an error in a change of 1.04 J/m², against a bar of 0.45 and 0.54 for predicting no change"}}, "known_limit": "Against measurements of liquid metals on crystals with a gap, this method's works of separation did worse than predicting no change. They are those of ideal, clean faces, and can be many times the measured ones, above all on diamond, SiC and nitrides.", "warnings": ["Nothing tests how far the two crystals would react in time, or whether this interface could be grown. Other faces, endings or oxygen contents can give very different values."], "substrate": {"formula": "InSe", "space_group": "P-6m2", "lattice_lengths_A": [4.026, 4.026, 16.891], "face": "(0001)", "cells_in_the_ending": 1, "outer_planes_before_relaxing": "Se, In at 1.3 Å", "on_the_relaxed_bare_face": "each element's outermost atom lies at a depth of 0.0 Å for Se and 1.3 Å for In", "hse06_gap_eV": 1.1, "r2scan_rvv10_gap_without_spin_orbit_coupling_eV": 0.79, "spin_orbit_coupling_included": true, "bare_ionisation_energy_eV": 5.66, "bare_electron_affinity_eV": 4.56}, "film": {"formula": "TaTe2", "space_group": "C2/m", "lattice_lengths_A": [14.91, 3.671, 9.456], "face": "(20-1)", "cells_in_the_ending": 1, "outer_planes_before_relaxing": "Te₂, Te at 0.6 Å, Ta₃ at 2.0 Å", "on_the_relaxed_bare_face": "each element's outermost atom lies at a depth of 0.0 Å for Te and 2.0 Å for Ta", "note": "The lattice lengths are the unstrained crystal's, and the bare levels the strained film's.", "bare_work_function_eV": 4.9}, "fit": "3 cells of TaTe₂(20-1) on 7 of InSe(0001), with [132] along [5-4-10], in 98.3 Å² and 166 atoms; the film is strained by −3.3% and −4.7% in the plane and +3.5% along its normal", "values": {"electron_barrier_eV": 0.39, "hole_barrier_eV": 0.71, "work_of_separation_J_per_m2": 0.26, "shortest_distance_across_A": 3.71, "interface_dipole_eV": -0.05}, "standard_errors": {}, "definitions": {"electron_barrier_eV": "The substrate's conduction edge less the Fermi level.", "hole_barrier_eV": "The Fermi level less the substrate's valence edge.", "work_of_separation_J_per_m2": "The energy to part the interface into two relaxed slabs, with the film still strained.", "shortest_distance_across_A": "The shortest distance between an atom of the substrate and one of the film.", "interface_dipole_eV": "How far joining raises the film's levels against the substrate's, from where a common vacuum level puts them."}, "search": ["the learned potential PET-MAD, with D3's dispersion, relaxed 32 placings, and has a work of separation of 0.30 J/m² for this one", "InSe ends, before relaxing and in one cell of its face, in Se, In at 1.3 Å", "TaTe₂ ends, before relaxing and in one cell of its face, in Te₂, Te at 0.6 Å, Ta₃ at 2.0 Å"], "other_endings": [], "bonding": "shortest distance across 3.71 Å (Te–Se, the film's atom first); contacts within 1.17 times their covalent radii and 0.7 Å of both atoms' shortest: none", "structure": {"cell_A": [[-2.013, 10.46, 0.0], [-8.052, -6.973, 0.0], [0.0, 0.0, 60.48]], "symbols": "Se In In Se Se In In Se Se In In Se Se In In Se Se In In Se Se In In Se Se In In Se Se In In Se Se In In Se Se In In Se Se In In Se Se In In Se Se In In Se Se In In Se Se In In Se Se In In Se Se In In Se Se In In Se Se In In Se Se In In Se Se In In Se Se In In Se Se In In Se Se In In Se Se In In Se Se In In Se Se In In Se Se In In Se Te Te Te Ta Ta Ta Te Te Te Te Te Te Ta Ta Ta Te Te Te Te Te Te Ta Ta Ta Te Te Te Te Te Te Ta Ta Ta Te Te Te Te Te Te Ta Ta Ta Te Te Te Te Te Te Ta Ta Ta Te Te Te", "substrate_atoms": 112, "positions_from_the_learned_potential_A": [[-6.03, -3.48, 7.72], [-6.03, -1.16, 8.99], [-6.04, -1.16, 11.78], [-6.04, -3.49, 13.05], [-4.03, -2.32, 16.17], [-6.04, -3.49, 17.44], [-6.04, -3.49, 20.23], [-4.03, -2.32, 21.5], [-6.04, -3.49, 24.62], [-6.04, -1.16, 25.89], [-6.04, -1.16, 28.67], [-6.04, -3.49, 29.94], [-4.03, -2.32, 33.06], [-6.04, -3.48, 34.33], [-6.04, -3.47, 37.12], [-4.03, -2.32, 38.4], [-8.05, 0.01, 7.72], [-8.05, 2.33, 8.99], [-8.05, 2.32, 11.78], [-8.05, -0.0, 13.05], [-6.04, 1.16, 16.17], [-8.05, -0.0, 17.44], [-8.05, -0.0, 20.23], [-6.04, 1.16, 21.5], [-8.05, -0.0, 24.62], [-8.05, 2.32, 25.89], [-8.05, 2.32, 28.67], [-8.05, -0.0, 29.94], [-6.04, 1.16, 33.06], [-8.05, -0.0, 34.33], [-8.05, -0.02, 37.12], [-6.05, 1.15, 38.41], [-4.02, 0.01, 7.72], [-4.02, 2.33, 8.99], [-4.03, 2.32, 11.78], [-4.03, -0.0, 13.05], [-2.01, 1.16, 16.17], [-4.03, -0.0, 17.44], [-4.03, -0.0, 20.23], [-2.01, 1.16, 21.5], [-4.03, -0.0, 24.62], [-4.03, 2.32, 25.89], [-4.03, 2.32, 28.67], [-4.03, -0.0, 29.94], [-2.01, 1.16, 33.06], [-4.03, 0.0, 34.33], [-4.02, -0.0, 37.13], [-2.0, 1.14, 38.42], [-6.03, 3.49, 7.72], [-6.03, 5.82, 8.99], [-6.04, 5.81, 11.78], [-6.04, 3.49, 13.05], [-4.03, 4.65, 16.17], [-6.04, 3.49, 17.44], [-6.04, 3.49, 20.23], [-4.03, 4.65, 21.5], [-6.04, 3.49, 24.62], [-6.04, 5.81, 25.89], [-6.04, 5.81, 28.67], [-6.04, 3.49, 29.94], [-4.03, 4.65, 33.06], [-6.04, 3.49, 34.32], [-6.03, 3.46, 37.1], [-4.04, 4.62, 38.39], [-8.05, -6.97, 7.72], [-8.05, -4.64, 8.99], [-8.05, -4.65, 11.78], [0.0, 0.0, 13.05], [-8.05, 4.65, 16.17], [0.0, 0.0, 17.44], [0.0, 0.0, 20.23], [-8.05, 4.65, 21.5], [0.0, 0.0, 24.62], [-8.05, -4.65, 25.89], [-8.05, -4.65, 28.67], [0.0, 0.0, 29.94], [-8.05, 4.65, 33.06], [-0.0, 0.0, 34.32], [-2.02, 10.45, 37.11], [-8.03, 4.64, 38.35], [-2.01, 3.49, 7.72], [-2.01, 5.82, 8.99], [-2.01, 5.81, 11.78], [-2.01, 3.49, 13.05], [-8.05, -2.32, 16.17], [-2.01, 3.49, 17.44], [-2.01, 3.49, 20.23], [-8.05, -2.32, 21.5], [-2.01, 3.49, 24.62], [-2.01, 5.81, 25.89], [-2.01, 5.81, 28.67], [-2.01, 3.49, 29.94], [-8.05, -2.32, 33.06], [-2.01, 3.49, 34.34], [-2.0, 3.47, 37.14], [-8.05, -2.33, 38.42], [-4.02, 6.98, 7.72], [-2.01, -1.16, 8.99], [-2.01, -1.16, 11.78], [-4.03, 6.97, 13.05], [-2.01, 8.14, 16.17], [-4.03, 6.97, 17.44], [-4.03, 6.97, 20.23], [-2.01, 8.14, 21.5], [-4.03, 6.97, 24.62], [-2.01, -1.16, 25.89], [-2.01, -1.16, 28.67], [-4.03, 6.97, 29.94], [-2.01, 8.14, 33.06], [-4.03, 6.97, 34.32], [-4.04, 6.95, 37.11], [-2.03, 8.12, 38.37], [-7.32, 4.73, 52.76], [-5.92, -2.32, 52.71], [-1.27, 5.88, 52.26], [-5.58, 5.44, 50.77], [-6.65, -4.19, 50.71], [-7.02, -1.05, 50.64], [-8.65, 0.84, 49.18], [-4.69, -3.74, 48.71], [-7.96, -2.67, 48.65], [-1.28, 5.97, 45.7], [-7.33, 4.68, 45.79], [-6.0, -2.22, 45.29], [-7.5, -0.28, 43.77], [-8.0, 2.83, 43.73], [-6.47, -4.52, 43.73], [-8.03, -2.6, 42.24], [-8.66, 0.95, 41.69], [-4.7, -3.82, 41.74], [-1.95, 9.38, 52.76], [-0.55, 2.33, 52.71], [-3.96, 3.55, 52.26], [-8.27, 3.11, 50.77], [-1.28, 0.45, 50.71], [-1.65, 3.6, 50.64], [-3.28, 5.49, 49.18], [-7.38, -6.06, 48.71], [-2.59, 1.98, 48.65], [-4.08, 3.59, 45.77], [-1.89, 9.39, 45.78], [-0.66, 2.46, 45.37], [-2.32, 4.26, 43.81], [-2.45, 7.65, 43.73], [-1.0, 0.24, 43.73], [-2.66, 2.06, 42.14], [-3.43, 5.69, 41.87], [-7.35, -6.11, 41.71], [-4.63, 7.06, 52.76], [-3.23, 0.01, 52.71], [-6.64, 1.23, 52.26], [-2.9, 7.76, 50.77], [-3.96, -1.87, 50.71], [-4.34, 1.28, 50.64], [-5.96, 3.16, 49.18], [-2.01, -1.41, 48.71], [-5.28, -0.35, 48.65], [-6.68, 1.32, 45.79], [-4.54, 6.96, 45.57], [-3.32, 0.11, 45.29], [-4.97, 1.93, 43.75], [-5.52, 4.97, 43.73], [-3.72, -2.12, 43.66], [-5.3, -0.28, 42.05], [-6.08, 3.23, 41.66], [-1.91, -1.42, 41.72]], "relaxed_positions_A": [[-6.03, -3.48, 7.72], [-6.03, -1.16, 8.99], [-6.04, -1.16, 11.78], [-6.04, -3.49, 13.05], [-4.03, -2.32, 16.17], [-6.04, -3.49, 17.44], [-6.04, -3.49, 20.23], [-4.03, -2.32, 21.5], [-6.04, -3.49, 24.62], [-6.04, -1.16, 25.89], [-6.04, -1.16, 28.67], [-6.04, -3.49, 29.94], [-4.03, -2.32, 33.06], [-6.04, -3.48, 34.33], [-6.04, -3.47, 37.11], [-4.02, -2.31, 38.38], [-8.05, 0.01, 7.72], [-8.05, 2.33, 8.99], [-8.05, 2.32, 11.78], [-8.05, 0.0, 13.05], [-6.04, 1.16, 16.17], [-8.05, 0.0, 17.44], [-8.05, 0.0, 20.23], [-6.04, 1.16, 21.5], [-8.05, 0.0, 24.62], [-8.05, 2.32, 25.89], [-8.05, 2.32, 28.67], [-8.05, 0.0, 29.94], [-6.04, 1.16, 33.06], [-8.05, -0.0, 34.33], [-8.05, -0.01, 37.12], [-6.04, 1.15, 38.39], [-4.02, 0.01, 7.72], [-4.02, 2.33, 8.99], [-4.03, 2.32, 11.78], [-4.03, 0.0, 13.05], [-2.01, 1.16, 16.17], [-4.03, 0.0, 17.44], [-4.03, 0.0, 20.23], [-2.01, 1.16, 21.5], [-4.03, 0.0, 24.62], [-4.03, 2.32, 25.89], [-4.03, 2.32, 28.67], [-4.03, 0.0, 29.94], [-2.01, 1.16, 33.06], [-4.03, 0.0, 34.33], [-4.02, 0.01, 37.12], [-2.0, 1.16, 38.41], [-6.03, 3.49, 7.72], [-6.03, 5.82, 8.99], [-6.04, 5.81, 11.78], [-6.04, 3.49, 13.05], [-4.03, 4.65, 16.17], [-6.04, 3.49, 17.44], [-6.04, 3.49, 20.23], [-4.03, 4.65, 21.5], [-6.04, 3.49, 24.62], [-6.04, 5.81, 25.89], [-6.04, 5.81, 28.67], [-6.04, 3.49, 29.94], [-4.03, 4.65, 33.06], [-6.04, 3.48, 34.32], [-6.03, 3.46, 37.1], [-4.03, 4.63, 38.38], [-8.05, -6.97, 7.72], [-8.05, -4.64, 8.99], [-8.05, -4.65, 11.78], [0.0, 0.0, 13.05], [-8.05, 4.65, 16.17], [0.0, 0.0, 17.44], [0.0, 0.0, 20.23], [-8.05, 4.65, 21.5], [0.0, 0.0, 24.62], [-8.05, -4.65, 25.89], [-8.05, -4.65, 28.67], [0.0, 0.0, 29.94], [-8.05, 4.65, 33.06], [-0.0, 0.0, 34.32], [-2.02, 10.47, 37.11], [-8.04, 4.65, 38.35], [-2.01, 3.49, 7.72], [-2.01, 5.82, 8.99], [-2.01, 5.81, 11.78], [-2.01, 3.49, 13.05], [-8.05, -2.32, 16.17], [-2.01, 3.49, 17.44], [-2.01, 3.49, 20.23], [-8.05, -2.32, 21.5], [-2.01, 3.49, 24.62], [-2.01, 5.81, 25.89], [-2.01, 5.81, 28.67], [-2.01, 3.49, 29.94], [-8.05, -2.32, 33.06], [-2.01, 3.49, 34.33], [-2.0, 3.48, 37.13], [-8.05, -2.32, 38.4], [-4.02, 6.98, 7.72], [-2.01, -1.16, 8.99], [-2.01, -1.16, 11.78], [-4.03, 6.97, 13.05], [-2.01, 8.14, 16.17], [-4.03, 6.97, 17.44], [-4.03, 6.97, 20.23], [-2.01, 8.14, 21.5], [-4.03, 6.97, 24.62], [-2.01, -1.16, 25.89], [-2.01, -1.16, 28.67], [-4.03, 6.97, 29.94], [-2.01, 8.14, 33.06], [-4.03, 6.97, 34.32], [-4.04, 6.96, 37.1], [-2.03, 8.13, 38.35], [-7.18, 4.59, 53.02], [-5.78, -2.46, 52.97], [-1.14, 5.74, 52.53], [-5.45, 5.3, 51.04], [-6.51, -4.33, 50.97], [-6.89, -1.19, 50.9], [-8.51, 0.7, 49.45], [-4.56, -3.88, 48.98], [-7.83, -2.81, 48.92], [-1.32, 6.02, 45.89], [-7.37, 4.73, 45.9], [-6.03, -2.17, 45.39], [-7.6, -0.27, 43.91], [-8.03, 2.86, 43.85], [-6.47, -4.46, 43.84], [-8.05, -2.56, 42.32], [-8.68, 0.97, 41.78], [-4.72, -3.79, 41.81], [-1.81, 9.24, 53.02], [-0.41, 2.19, 52.97], [-3.82, 3.41, 52.53], [-8.13, 2.97, 51.04], [-1.14, 0.31, 50.97], [-1.52, 3.46, 50.9], [-3.14, 5.35, 49.45], [-7.24, -6.2, 48.98], [-2.46, 1.84, 48.92], [-4.08, 3.64, 45.89], [-1.94, 9.43, 45.9], [-0.7, 2.5, 45.44], [-2.29, 4.35, 43.95], [-2.45, 7.69, 43.84], [-1.04, 0.26, 43.84], [-2.68, 2.1, 42.3], [-3.44, 5.7, 41.99], [-7.38, -6.07, 41.81], [-4.5, 6.91, 53.02], [-3.1, -0.13, 52.97], [-6.5, 1.09, 52.53], [-2.77, 7.62, 51.04], [-3.83, -2.01, 50.97], [-4.2, 1.14, 50.9], [-5.83, 3.02, 49.45], [-1.87, -1.55, 48.98], [-5.14, -0.49, 48.92], [-6.71, 1.34, 45.92], [-4.58, 7.0, 45.68], [-3.37, 0.14, 45.38], [-5.0, 1.99, 43.89], [-5.58, 5.0, 43.84], [-3.75, -2.12, 43.75], [-5.34, -0.26, 42.24], [-6.09, 3.24, 41.77], [-1.94, -1.4, 41.82]], "largest_force_eV_per_A": 0.07}, "run_times": ["structure search with the learned potential PET-MAD and D3 (166 atoms): 289 s on 16 vCPUs (AMD EPYC).", "r²SCAN+rVV10 potentials and edges of a bulk crystal in our DFT code (8 atoms): 7 s on 16 vCPUs (AMD EPYC).", "HSE06 band edges of a bulk crystal in our DFT code (8 atoms): 10 s on 16 vCPUs (AMD EPYC).", "r²SCAN+rVV10 relaxation of a slab in our DFT code, 3 runs (54 to 166 atoms): 117 to 1,590 s each on 16 vCPUs (Intel Xeon).", "r²SCAN+rVV10 single point of a slab in our DFT code (166 atoms): 446 s on 60 vCPUs (Intel Xeon).", "r²SCAN+rVV10 single point of a slab in our DFT code, 2 runs (54 to 112 atoms): 111 to 369 s each on 16 vCPUs (Intel Xeon)."]}